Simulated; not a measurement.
{"subject": "Diffusion of Ag in place of Al, with one Al vacancy, along the Σ3 (112)[1-10] symmetric tilt boundary of IrAl (CsCl type)", "series": ["Vacancies, alone or with a guest, diffusing along the Σ3 (112)[1-10] symmetric tilt boundary of IrAl (CsCl type), in which the moving element changes", "Diffusion of Ag in place of Al, with one Al vacancy, along grain boundaries of IrAl (CsCl type), in which the boundary changes"], "method": "Plane-wave PAW r²SCAN, at a cutoff of 570 eV, with no spin–orbit coupling, zero-point energy, tunnelling or entropy. The periodic cell has 160 sites and one defect, 9.9 Å from its images. Its size is fixed, as are the atoms at its second boundary, 12.4 Å away. The perfect crystal's cell has 128 sites, and meshes that are about as dense. The perfect crystal's lowest form was also relaxed in r²SCAN in a cell of 432 sites. That changes its lowest energy by -0.26 eV in r²SCAN, and the segregation energies count from there. PBEsol and RPBE take r²SCAN's change. The perfect crystal's barriers are still the smaller cell's. A learned potential proposed the defect's forms and the hops between them, some of several atoms at once, within about 4.5 Å of the boundary. An optimiser of ours then relaxed on r²SCAN's forces the forms that might be lowest, and the forms and saddles of the lowest routes, aiming at 0.03 eV/Å, on 4 k-points and with a Gaussian smearing of 0.25 eV. Those runs had no spin. It passed by those of the host's hops that the potential, corrected by the case's DFT results, put about 0.3 eV or more under their route's top. Hops in which atoms pass from site to site in a ring round the cell, or that take an antisite about half its width from the rest of the defect, were left out. Each relaxed hop was traced from end to end, in steps that move no atom by more than about 1 Å, so a short one may have no points but its ends and its top. No frequencies were calculated. Each energy is a single point on 27 k-points, with a search for lower electronic states, extrapolated from a smearing of 0.15 eV. There the program solves a few k-points and interpolates to the rest, and the search's trials take a coarser mesh. The other methods are such single points on r²SCAN's deciding structures, on 27 k-points, scaled to their own volume of IrAl: PBEsol (330 eV, lengths × 0.9984) and RPBE (330 eV, lengths × 1.0128). Lengths, charges and moments are r²SCAN's. A route is a chain of hops that carries Ag on without end, at least partly along the named direction, and its migration barrier is its highest point over that defect's lowest form. A guest and its vacancy or extra atom travel together, within about half the cell's width, so routes on which they part are left out. Of the host's atoms only Al was sent from site to site, so forms and routes with antisites weren't sought, though any that turned up count. They could raise or lower the barrier. Each migration barrier counts from the lowest state in its own cell, so where the boundary binds the mover it can have a higher one than the crystal and still carry more.", "known_errors": "In random cases without a gap, a second search, twice as hard and on another potential, changed the easiest direction's value by 0.03 eV on average (2% of the mean value), and by over 0.1 eV in 4 of 32, and the other direction's by 0.02 eV on average (1% of the mean value), and by over 0.1 eV in 3 of 32. In tests, mostly of metals' grain boundaries, a new search in a cell of about twice the area changed the easiest direction's value by 0.15 eV on average (8% of the mean value), and by over 0.1 eV in 7 of 12, and the other direction's by 0.13 eV on average (6% of the mean value), and by over 0.1 eV in 3 of 11. One ordered boundary or interface at 0 K isn't a real one, which is more disordered and has many routes. Perfect IrAl is barely stable against vacancies, and in r²SCAN slightly unstable. ", "lab_check": "Too few measurements could be compared to pass or fail our migration barriers in conducting compounds. The mean error of r²SCAN was 1.56 eV for 3 loosely measured activation energies of guests in films of TiN (205% of their size, with all of ours too high). Such measurements disagree widely, and a film may have open gaps between its grains.", "clean_boundary": {"method": "r²SCAN", "crystal": "CsCl type", "sigma": 3, "disorientation_deg": 60.0, "energy_J_m2": 0.603, "excess_volume_A": 0.17, "work_of_separation_J_m2": 4.16, "roomiest_hole_radius_A": 1.9, "roomiest_hole_radius_in_the_bulk_A": 1.67, "repeat_in_coincidence_cells": 1, "found_by": "A search of 1,282 trials on interatomic potentials, ranked by the learned PET-MAD, varied the grains' slide, the boundary's number of atoms and its repeat, at the crystal's composition. r²SCAN relaxed the lowest candidates, and this is the lowest of those that ended soundly, or the simplest that ties with it."}, "doubts": ["Some of these results are doubtful; see the notes after them."], "in_the_perfect_crystal": [{"defect": "Ag in place of Al, with one Al vacancy", "searched": {"PET-MAD": {"starts": 20, "forms": 5, "paths": 4}, "r²SCAN": {"forms": 5, "paths": 1}}, "forms": [{"form": "A", "Ag": {"neighbours_A": {"Ir": [2.68, 2.68, 2.68, 2.68, 2.68, 2.68, 2.68, 2.68], "Al": [2.95, 2.95, 2.96, 2.97, 2.98, 2.98]}, "next_atom_beyond_those_A": 4.23, "Voronoi_volume_A3": 14.3, "from_the_nearest_Al_site_A": 0.01, "Bader_charge_e": 0.04}, "emptiest_Al_site_before_it_was_emptied": {"neighbours_A": {"Ir": [2.59, 2.59, 2.59, 2.59, 2.59, 2.59, 2.59, 2.59], "Al": [2.99, 2.99, 2.99, 2.99, 2.99, 2.99]}, "next_atom_beyond_those_A": 4.23, "Voronoi_volume_A3": 13.4}, "nearest_atom_to_that_site_now_A": 2.59, "Ag_to_that_A": 6.7, "over_the_lowest_form_eV": {"r²SCAN": 0.0}}, {"form": "B", "Ag": {"neighbours_A": {"Ir": [2.68, 2.68, 2.68, 2.69, 2.69, 2.69, 2.69, 2.69], "Al": [2.93, 2.93, 2.96, 2.96, 2.97, 2.97]}, "next_atom_beyond_those_A": 4.22, "Voronoi_volume_A3": 14.3, "from_the_nearest_Al_site_A": 0.01, "Bader_charge_e": 0.04}, "emptiest_Al_site_before_it_was_emptied": {"neighbours_A": {"Ir": [2.59, 2.59, 2.59, 2.59, 2.59, 2.59, 2.59, 2.59], "Al": [2.99, 2.99, 2.99, 2.99, 2.99, 2.99]}, "next_atom_beyond_those_A": 4.23, "Voronoi_volume_A3": 13.4}, "nearest_atom_to_that_site_now_A": 2.56, "Ag_to_that_A": 4.23, "over_the_lowest_form_eV": {"r²SCAN": 0.07}}, {"form": "C", "Ag": {"neighbours_A": {"Ir": [2.68, 2.68, 2.68, 2.68, 2.69, 2.69, 2.69, 2.69], "Al": [2.95, 2.95, 2.95, 2.97, 2.97, 2.97]}, "next_atom_beyond_those_A": 4.23, "Voronoi_volume_A3": 14.4, "from_the_nearest_Al_site_A": 0.01, "Bader_charge_e": 0.05}, "emptiest_Al_site_before_it_was_emptied": {"neighbours_A": {"Ir": [2.59, 2.59, 2.59, 2.59, 2.59, 2.59, 2.59, 2.59], "Al": [2.99, 2.99, 2.99, 2.99, 2.99, 2.99]}, "next_atom_beyond_those_A": 4.23, "Voronoi_volume_A3": 13.4}, "nearest_atom_to_that_site_now_A": 2.49, "Ag_to_that_A": 5.17, "over_the_lowest_form_eV": {"r²SCAN": 0.09}}, {"form": "D", "Ag": {"neighbours_A": {"Ir": [2.65, 2.65, 2.65, 2.65, 2.71, 2.71, 2.71, 2.71], "Al": [2.95, 2.95, 2.95, 2.95, 3.02]}, "next_atom_beyond_those_A": 4.15, "Voronoi_volume_A3": 14.7, "from_the_nearest_Al_site_A": 0.06, "Bader_charge_e": 0.04}, "emptiest_Al_site_before_it_was_emptied": {"neighbours_A": {"Ir": [2.59, 2.59, 2.59, 2.59, 2.59, 2.59, 2.59, 2.59], "Al": [2.99, 2.99, 2.99, 2.99, 2.99, 2.99]}, "next_atom_beyond_those_A": 4.23, "Voronoi_volume_A3": 13.4}, "nearest_atom_to_that_site_now_A": 2.6, "Ag_to_that_A": 2.93, "over_the_lowest_form_eV": {"r²SCAN": 0.25}}], "main_hops": [{"hop": 1, "between_forms": ["D", "D"], "atoms_that_move_A": [["Ag", 2.88]], "Ag_at_the_top": {"neighbours_A": {"Ir": [2.44, 2.44, 2.44, 2.44]}, "next_atom_beyond_those_A": 3.28, "Voronoi_volume_A3": 18.5, "Bader_charge_e": 0.08}, "top_over_its_two_ends_eV": {"r²SCAN": [2.56, 2.56]}, "top_over_the_lowest_form_eV": {"r²SCAN": 2.81}}], "lowest_route_in_any_direction": {"hops_in_a_repeat": 5, "repeat_A": 2.99, "highest_hop": 1, "migration_barrier_eV": {"r²SCAN": 2.81, "PBEsol": 2.81, "RPBE": 2.47}}}], "at_the_boundary": [{"defect": "Ag in place of Al, with one Al vacancy", "searched": {"PET-MAD": {"starts": 76, "forms": 76, "paths": 179}, "r²SCAN": {"forms": 16, "paths": 10, "further_tops_looked_at": 2}}, "forms": [{"form": "A", "Ag": {"height_A": 0.45, "neighbours_A": {"Ir": [2.65, 2.65, 2.77, 2.82, 3.05, 3.06, 3.1, 3.21], "Al": [2.7, 2.71]}, "next_atom_beyond_those_A": 3.37, "Voronoi_volume_A3": 18.3, "from_the_nearest_Al_site_A": 0.89, "Bader_charge_e": 0.02}, "emptiest_Al_site_before_it_was_emptied": {"height_A": 1.33, "neighbours_A": {"Ir": [2.58, 2.58, 2.58, 2.58, 2.61, 2.65, 2.65], "Al": [2.67, 2.95, 2.95, 2.98, 3.03, 3.03]}, "next_atom_beyond_those_A": 3.73, "Voronoi_volume_A3": 13.9}, "nearest_atom_to_that_site_now_A": 1.79, "Ag_to_that_A": 1.79, "over_the_lowest_form_eV": {"r²SCAN": 0.0}}, {"form": "B", "Ag": {"height_A": 1.19, "neighbours_A": {"Al": [2.53, 2.53, 2.72, 3.0, 3.1, 3.1], "Ir": [2.72, 2.74, 2.75, 2.76, 3.11]}, "next_atom_beyond_those_A": 3.44, "Voronoi_volume_A3": 16.9, "from_the_nearest_Al_site_A": 1.5, "Bader_charge_e": -0.36}, "antisites": ["Ir on Al, 5.2 Å from the empty site"], "atoms_between_sites": ["Ag"], "element_of_the_empty_site": "Al", "emptiest_Al_site_before_it_was_emptied": {"height_A": 1.33, "neighbours_A": {"Ir": [2.58, 2.58, 2.58, 2.58, 2.61, 2.65, 2.65], "Al": [2.67, 2.95, 2.95, 2.98, 3.03, 3.03]}, "next_atom_beyond_those_A": 3.73, "Voronoi_volume_A3": 13.9}, "nearest_atom_to_that_site_now_A": 0.66, "Ag_to_that_A": 3.69, "host_atoms_well_off_their_sites": 1, "over_the_lowest_form_eV": {"r²SCAN": 0.77}}, {"form": "C", "Ag": {"height_A": 0.05, "neighbours_A": {"Ir": [2.68, 2.69, 2.74, 2.76, 2.77, 2.78, 2.8, 2.82], "Al": [2.76, 2.9, 2.97, 3.08, 3.12]}, "next_atom_beyond_those_A": 4.02, "Voronoi_volume_A3": 15.5, "from_the_nearest_Al_site_A": 0.15, "Bader_charge_e": -0.01}, "emptiest_Al_site_before_it_was_emptied": {"height_A": 1.33, "neighbours_A": {"Ir": [2.58, 2.58, 2.58, 2.58, 2.61, 2.65, 2.65], "Al": [2.67, 2.95, 2.95, 2.98, 3.03, 3.03]}, "next_atom_beyond_those_A": 3.73, "Voronoi_volume_A3": 13.9}, "nearest_atom_to_that_site_now_A": 2.28, "Ag_to_that_A": 2.91, "over_the_lowest_form_eV": {"r²SCAN": 0.81}}, {"form": "D", "Ag": {"height_A": 1.09, "neighbours_A": {"Al": [2.44, 2.92, 2.98, 3.1, 3.11], "Ir": [2.68, 2.71, 2.71, 2.72, 2.77, 2.78, 2.86]}, "next_atom_beyond_those_A": 3.48, "Voronoi_volume_A3": 15.8, "from_the_nearest_Al_site_A": 0.26, "Bader_charge_e": -0.17}, "emptiest_Al_site_before_it_was_emptied": {"height_A": 0.0, "neighbours_A": {"Ir": [2.59, 2.59, 2.66, 2.66, 2.67, 2.67, 2.67, 2.67], "Al": [3.03, 3.03, 3.03, 3.03, 3.06, 3.06]}, "next_atom_beyond_those_A": 4.23, "Voronoi_volume_A3": 14.3}, "nearest_atom_to_that_site_now_A": 2.58, "Ag_to_that_A": 2.85, "over_the_lowest_form_eV": {"r²SCAN": 0.89}}, {"form": "E", "Ag": {"height_A": 0.01, "neighbours_A": {"Ir": [2.68, 2.72, 2.73, 2.75, 2.78, 2.79, 2.79, 2.79], "Al": [2.91, 2.91, 2.94, 2.95, 3.09, 3.1]}, "next_atom_beyond_those_A": 4.1, "Voronoi_volume_A3": 15.2, "from_the_nearest_Al_site_A": 0.12, "Bader_charge_e": 0.02}, "emptiest_Al_site_before_it_was_emptied": {"height_A": 2.49, "neighbours_A": {"Ir": [2.55, 2.55, 2.58, 2.6, 2.62, 2.62, 2.63, 2.63], "Al": [2.95, 2.95, 3.01, 3.01, 3.02, 3.06]}, "next_atom_beyond_those_A": 4.23, "Voronoi_volume_A3": 13.5}, "nearest_atom_to_that_site_now_A": 2.55, "Ag_to_that_A": 4.13, "over_the_lowest_form_eV": {"r²SCAN": 1.15}}, {"form": "F", "Ag": {"height_A": 0.75, "neighbours_A": {"Al": [2.56, 2.56, 2.67, 2.78, 2.78, 2.99], "Ir": [2.66, 2.83, 2.95, 2.95]}, "next_atom_beyond_those_A": 3.21, "Voronoi_volume_A3": 16.3, "from_the_nearest_Al_site_A": 2.4, "Bader_charge_e": -0.48}, "antisites": ["Ag on Ir, 2.7 Å from the empty site", "Ir on Al, 2.6 Å from the empty site", "Ir on Al, 3.7 Å from the empty site"], "element_of_the_empty_site": "Ir", "emptiest_Al_site_before_it_was_emptied": {"height_A": 1.33, "neighbours_A": {"Ir": [2.58, 2.58, 2.58, 2.58, 2.61, 2.65, 2.65], "Al": [2.67, 2.95, 2.95, 2.98, 3.03, 3.03]}, "next_atom_beyond_those_A": 3.73, "Voronoi_volume_A3": 13.9}, "nearest_atom_to_that_site_now_A": 0.3, "Ag_to_that_A": 2.68, "host_atoms_well_off_their_sites": 2, "over_the_lowest_form_eV": {"r²SCAN": 2.42}}], "main_hops": [{"hop": 1, "between_forms": ["C", "D"], "atoms_that_move_A": [["Ag", 2.73]], "Ag_at_the_top": {"height_A": 0.49, "neighbours_A": {"Al": [2.35], "Ir": [2.51, 2.52, 2.58, 2.73]}, "next_atom_beyond_those_A": 3.13, "Voronoi_volume_A3": 18.7, "Bader_charge_e": -0.18}, "top_over_its_two_ends_eV": {"r²SCAN": [1.45, 1.37]}, "top_over_the_lowest_form_eV": {"r²SCAN": 2.26}}, {"hop": 2, "between_forms": ["C", "E"], "atoms_that_move_A": [["Al", 2.77]], "Al_at_the_top": {"height_A": 1.76, "neighbours_A": {"Ir": [2.33, 2.35, 2.36, 2.4]}, "next_atom_beyond_those_A": 2.96, "Voronoi_volume_A3": 17.4, "Bader_charge_e": 2.14}, "top_over_its_two_ends_eV": {"r²SCAN": [1.7, 1.36]}, "top_over_the_lowest_form_eV": {"r²SCAN": 2.51}}, {"hop": 3, "between_forms": ["B", "F"], "atoms_that_move_A": [["Ir", 2.71], ["Al", 2.46], ["Ag", 2.24]], "Ag_at_the_top": {"height_A": 1.38, "neighbours_A": {"Al": [2.56, 2.56, 2.57, 2.59, 2.68, 2.68], "Ir": [2.66, 2.75, 2.83, 3.06, 3.06, 3.09, 3.1]}, "next_atom_beyond_those_A": 4.0, "Voronoi_volume_A3": 14.2, "Bader_charge_e": -0.76}, "top_over_its_two_ends_eV": {"r²SCAN": [2.9, 1.26]}, "top_over_the_lowest_form_eV": {"r²SCAN": 3.68}}], "lowest_route_along_[1-10]": {"hops_in_a_repeat": 6, "repeat_A": {"[1-10]": 4.23, "[11-1]": 0.0}, "highest_hop": 2, "migration_barrier_eV": {"r²SCAN": 2.51, "PBEsol": 2.39, "RPBE": 2.24}}, "lowest_route_along_[11-1]": {"hops_in_a_repeat": 15, "repeat_A": {"[1-10]": 0.0, "[11-1]": 5.18}, "highest_hop": 3, "migration_barrier_eV": {"r²SCAN": 3.68, "PBEsol": 3.17, "RPBE": 3.17}}}], "result": {"in the perfect crystal": {"migration_barrier_eV": {"r²SCAN": 2.81, "PBEsol": 2.81, "RPBE": 2.47}}, "along [1-10]": {"migration_barrier_eV": {"r²SCAN": 2.51, "PBEsol": 2.39, "RPBE": 2.24}}, "along [11-1]": {"migration_barrier_eV": {"r²SCAN": 3.68, "PBEsol": 3.17, "RPBE": 3.17}}, "segregation_energy_eV_negative_if_bound": {"r²SCAN": -0.06, "PBEsol": 0.02, "RPBE": -0.05}, "easiest_top_over_the_lowest_state_in_the_perfect_crystal_eV": {"r²SCAN": 2.45, "PBEsol": 2.42, "RPBE": 2.19}, "easiest_direction_less_the_perfect_crystal_eV": {"r²SCAN": -0.29, "PBEsol": -0.42, "RPBE": -0.23}, "agreement": "The methods agree on the sign. In r²SCAN, PBEsol and RPBE the migration barrier is lower along the boundary. They span 0.19 eV, or 45% of the largest.", "with_the_segregation_energy_counted": {"about": "That difference plus the segregation energy is the change in the activation energy of the flux that this defect carries, while it's dilute and in equilibrium with the perfect crystal. A strongly bound one soon fills its sites, and then gains less. Another defect may carry more.", "easiest_direction_less_the_perfect_crystal_eV": {"r²SCAN": -0.36, "PBEsol": -0.4, "RPBE": -0.28}, "agreement": "The methods agree on the sign. In r²SCAN, PBEsol and RPBE that flux has a lower activation energy along the boundary. They span 0.12 eV, or 30% of the largest."}, "log10_rates": {"about": "The common logarithm of (kT/h) exp(−E/kT), per second, with that migration barrier as E. The prefactor is assumed, and entropies and correlation are left out, so it may be off by a few powers of ten. It's for a defect that is already there.", "at_100_C": {"easiest direction": {"r²SCAN": -21.0, "PBEsol": -19.4, "RPBE": -17.4, "spread": 3.6}, "perfect crystal": {"r²SCAN": -25.1, "PBEsol": -25.1, "RPBE": -20.5, "spread": 4.6}}, "at_400_C": {"easiest direction": {"r²SCAN": -5.6, "PBEsol": -4.7, "RPBE": -3.6, "spread": 2.0}, "perfect crystal": {"r²SCAN": -7.9, "PBEsol": -7.9, "RPBE": -5.3, "spread": 2.6}}}}, "structures": {"of": "Ag in place of Al, with one Al vacancy, at the boundary, relaxed in r²SCAN", "cell_A": [[8.4672, 5.1851, 0.0], [-8.4672, 5.1851, 0.0], [0.0, 0.0, 24.7844]], "boundary_at_z_A": 12.39, "symbols": "Ir Ir Ir Ir Ir Ir Ir Ir Ir Ir Ir Ir Al Al Al Al Al Al Al Al Al Al Al Al Ir Ir Ir Ir Ir Ir Ir Ir Ir Ir Ir Ir Ir Ir Ir Ir Ir Ir Ir Ir Ir Ir Ir Ir Ir Ir Ir Ir Ir Ir Ir Ir Ir Ir Ir Ir Ir Ir Ir Ir Ir Ir Ir Ir Ir Ir Ir Ir Ir Ir Ir Ir Ir Ir Ir Ir Ir Ir Ir Ir Ir Ir Ir Ir Ir Ir Ir Ir Al Al Al Al Al Al Al Al Al Al Al Al Al Al Al Al Al Al Al Al Al Al Al Al Al Al Al Al Al Al Al Al Al Al Al Al Al Al Al Al Al Al Al Al Al Al Al Al Al Al Al Al Al Al Al Al Al Al Al Al Al Al Al Al Al Al Ag", "lowest_form_A": [[-2.12, 6.96, 0.0], [-4.23, 8.66, 1.37], [-4.23, 8.66, 23.42], [2.12, 1.78, 0.0], [0.0, 3.48, 1.37], [0.0, 3.48, 23.42], [2.12, 6.96, 0.0], [0.0, 8.66, 1.37], [0.0, 8.66, 23.42], [6.35, 6.96, 0.0], [4.23, 8.66, 1.37], [4.23, 8.66, 23.42], [-2.12, 9.56, 0.0], [-4.23, 6.09, 1.33], [-4.23, 6.09, 23.45], [2.12, 4.37, 0.0], [0.0, 0.9, 1.33], [0.0, 0.9, 23.45], [2.12, 9.56, 0.0], [0.0, 6.09, 1.33], [0.0, 6.09, 23.45], [6.35, 9.56, 0.0], [4.23, 6.09, 1.33], [4.23, 6.09, 23.45], [-2.12, 5.2, 2.53], [-4.24, 6.92, 3.79], [-2.12, 8.64, 4.99], [-4.24, 5.19, 6.2], [-2.1, 6.9, 7.43], [-4.24, 8.62, 8.63], [-2.13, 10.37, 9.88], [-4.24, 6.88, 11.05], [-1.85, 8.51, 12.42], [-4.24, 6.89, 13.73], [-2.12, 10.34, 14.9], [-4.24, 8.6, 16.16], [-2.1, 6.89, 17.36], [-4.24, 5.18, 18.58], [-2.12, 8.63, 19.8], [-4.23, 6.92, 21.0], [-2.12, 5.2, 22.26], [2.11, 0.02, 2.53], [-0.0, 1.73, 3.78], [2.12, 3.46, 4.99], [-0.01, -0.0, 6.2], [2.1, 1.72, 7.43], [-0.0, 3.44, 8.62], [2.13, 5.18, 9.88], [-0.03, 1.72, 11.03], [1.84, 3.32, 12.42], [-0.02, 1.71, 13.77], [2.12, 5.16, 14.9], [-0.01, 3.42, 16.17], [2.1, 1.7, 17.36], [-0.01, -0.02, 18.58], [2.12, 3.45, 19.8], [-0.0, 1.73, 21.0], [2.12, 0.01, 22.26], [2.12, 5.2, 2.53], [-0.0, 6.92, 3.78], [2.11, 8.65, 4.98], [0.01, 5.18, 6.2], [2.12, 6.91, 7.41], [-0.0, 8.62, 8.62], [2.1, 10.37, 9.86], [0.02, 6.9, 11.03], [2.11, 8.6, 12.4], [0.02, 6.89, 13.76], [2.11, 10.35, 14.93], [0.0, 8.6, 16.17], [2.13, 6.9, 17.37], [0.01, 5.17, 18.58], [2.12, 8.64, 19.81], [0.0, 6.91, 21.0], [2.12, 5.2, 22.26], [6.35, 5.2, 2.53], [4.23, 6.92, 3.78], [6.35, 8.65, 4.98], [4.23, 5.19, 6.2], [6.34, 6.91, 7.41], [4.23, 8.65, 8.6], [6.36, 10.37, 9.86], [4.23, 6.97, 11.01], [6.34, 8.6, 12.4], [4.23, 6.9, 13.73], [6.35, 10.35, 14.93], [4.23, 8.62, 16.17], [6.33, 6.9, 17.37], [4.23, 5.18, 18.58], [6.35, 8.64, 19.81], [4.23, 6.92, 21.01], [6.35, 5.2, 22.26], [-2.12, 7.79, 2.5], [-4.24, 9.52, 3.76], [-2.12, 6.05, 4.98], [-4.24, 7.79, 6.24], [-2.13, 9.5, 7.46], [-4.24, 6.06, 8.66], [-2.15, 7.81, 9.95], [-2.13, 5.99, 12.4], [-2.16, 7.8, 14.86], [-4.24, 6.04, 16.11], [-2.13, 9.49, 17.32], [-4.24, 7.77, 18.54], [-2.12, 6.04, 19.8], [-4.24, 9.51, 21.02], [-2.12, 7.78, 22.28], [2.12, 2.6, 2.5], [0.0, 4.33, 3.76], [2.11, 0.87, 4.98], [-0.0, 2.59, 6.21], [2.13, 4.32, 7.46], [-0.04, 0.84, 8.67], [2.14, 2.62, 9.94], [-0.02, 4.32, 11.06], [2.12, 0.8, 12.4], [-0.03, 4.31, 13.74], [2.15, 2.61, 14.86], [-0.04, 0.82, 16.12], [2.13, 4.3, 17.32], [-0.0, 2.58, 18.58], [2.11, 0.86, 19.8], [0.0, 4.32, 21.03], [2.12, 2.6, 22.28], [2.12, 7.79, 2.5], [-0.0, 9.52, 3.76], [2.12, 6.05, 4.98], [-0.0, 7.77, 6.21], [2.11, 9.51, 7.43], [0.03, 6.03, 8.67], [2.12, 7.77, 9.9], [0.01, 9.5, 11.06], [2.1, 5.97, 12.41], [0.02, 9.49, 13.74], [2.13, 7.75, 14.88], [0.04, 6.01, 16.12], [2.11, 9.49, 17.35], [0.0, 7.76, 18.58], [2.12, 6.04, 19.81], [-0.0, 9.51, 21.03], [2.12, 7.78, 22.28], [6.35, 7.79, 2.5], [4.23, 9.52, 3.75], [6.35, 6.05, 4.98], [4.23, 7.78, 6.2], [6.35, 9.51, 7.43], [4.23, 6.01, 8.7], [6.34, 7.78, 9.9], [4.23, 9.5, 11.06], [6.36, 5.97, 12.41], [4.23, 9.47, 13.73], [6.33, 7.75, 14.88], [4.23, 5.98, 16.07], [6.35, 9.49, 17.35], [4.23, 7.76, 18.58], [6.35, 6.04, 19.81], [4.23, 9.51, 21.03], [6.35, 7.78, 22.28], [-4.24, 9.55, 11.94]], "top_of_the_easiest_route_A": [[-2.12, 6.96, 0.0], [-4.23, 8.66, 1.37], [-4.23, 8.66, 23.42], [2.12, 1.78, 0.0], [0.0, 3.48, 1.37], [0.0, 3.48, 23.42], [2.12, 6.96, 0.0], [0.0, 8.66, 1.37], [0.0, 8.66, 23.42], [6.35, 6.96, 0.0], [4.23, 8.66, 1.37], [4.23, 8.66, 23.42], [-2.12, 9.56, 0.0], [-4.23, 6.09, 1.33], [-4.23, 6.09, 23.45], [2.12, 4.37, 0.0], [0.0, 0.9, 1.33], [0.0, 0.9, 23.45], [2.12, 9.56, 0.0], [0.0, 6.09, 1.33], [0.0, 6.09, 23.45], [6.35, 9.56, 0.0], [4.23, 6.09, 1.33], [4.23, 6.09, 23.45], [-2.12, 5.21, 2.51], [-4.24, 6.93, 3.76], [-2.12, 8.68, 4.95], [-4.23, 5.2, 6.16], [-2.11, 6.97, 7.33], [-4.24, 8.66, 8.59], [-2.11, 10.38, 9.86], [-4.29, 6.95, 10.98], [-2.15, 8.59, 12.4], [-4.27, 6.88, 13.77], [-2.12, 10.3, 14.95], [-4.23, 8.59, 16.19], [-2.12, 6.88, 17.39], [-4.24, 5.16, 18.6], [-2.12, 8.62, 19.82], [-4.24, 6.9, 21.01], [-2.12, 5.19, 22.26], [2.12, 0.02, 2.52], [-0.0, 1.74, 3.77], [2.11, 3.47, 4.97], [0.01, 0.01, 6.18], [2.11, 1.74, 7.4], [0.04, 3.47, 8.55], [2.12, 5.2, 9.85], [0.07, 1.59, 11.11], [2.18, 3.38, 12.44], [0.01, 1.66, 13.8], [2.08, 5.11, 14.93], [0.0, 3.4, 16.18], [2.12, 1.68, 17.38], [-0.0, -0.03, 18.6], [2.11, 3.44, 19.81], [-0.0, 1.72, 21.01], [2.12, 0.01, 22.26], [2.12, 5.2, 2.52], [0.0, 6.93, 3.76], [2.12, 8.66, 4.96], [-0.0, 5.2, 6.17], [2.12, 6.92, 7.39], [0.02, 8.66, 8.58], [2.13, 10.37, 9.86], [0.06, 6.96, 10.99], [2.16, 8.59, 12.41], [0.06, 6.86, 13.74], [2.11, 10.31, 14.94], [-0.01, 8.59, 16.18], [2.1, 6.87, 17.39], [-0.0, 5.16, 18.6], [2.11, 8.62, 19.82], [-0.0, 6.9, 21.01], [2.12, 5.19, 22.26], [6.35, 5.21, 2.52], [4.24, 6.93, 3.77], [6.35, 8.67, 4.96], [4.23, 5.2, 6.19], [6.35, 6.92, 7.4], [4.22, 8.66, 8.6], [6.28, 10.57, 9.65], [4.25, 6.91, 11.06], [6.21, 8.34, 12.67], [4.18, 6.82, 13.81], [6.36, 10.28, 14.99], [4.21, 8.58, 16.2], [6.34, 6.86, 17.41], [4.23, 5.15, 18.6], [6.35, 8.62, 19.82], [4.23, 6.9, 21.02], [6.35, 5.19, 22.27], [-2.12, 7.8, 2.5], [-4.24, 9.53, 3.75], [-2.12, 6.07, 4.96], [-4.24, 7.8, 6.19], [-2.12, 9.53, 7.43], [-4.3, 6.08, 8.6], [-2.11, 7.86, 9.91], [-4.25, 9.51, 11.05], [-4.24, 9.45, 13.73], [-2.1, 7.69, 14.85], [-4.23, 6.0, 16.13], [-2.12, 9.46, 17.36], [-4.24, 7.75, 18.59], [-2.12, 6.03, 19.82], [-4.24, 9.5, 21.04], [-2.12, 7.78, 22.29], [2.12, 2.61, 2.5], [-0.0, 4.34, 3.74], [2.12, 0.88, 4.97], [-0.02, 2.6, 6.19], [2.13, 4.35, 7.43], [-0.03, 0.89, 8.67], [2.07, 2.65, 9.94], [2.16, 0.79, 12.4], [-0.02, 4.26, 13.51], [2.11, 2.55, 14.89], [-0.0, 0.81, 16.16], [2.11, 4.28, 17.35], [0.0, 2.57, 18.58], [2.12, 0.84, 19.82], [-0.0, 4.32, 21.04], [2.12, 2.59, 22.29], [2.12, 7.79, 2.5], [0.0, 9.53, 3.75], [2.12, 6.06, 4.97], [0.01, 7.8, 6.18], [2.14, 9.52, 7.43], [0.03, 6.06, 8.65], [2.15, 7.79, 9.9], [0.01, 9.43, 11.04], [2.13, 5.96, 12.34], [0.0, 9.44, 13.72], [2.1, 7.72, 14.89], [-0.0, 5.99, 16.12], [2.11, 9.47, 17.37], [-0.0, 7.75, 18.59], [2.11, 6.03, 19.82], [-0.0, 9.5, 21.04], [2.12, 7.78, 22.29], [6.35, 7.79, 2.5], [4.23, 9.53, 3.74], [6.35, 6.07, 4.99], [4.24, 7.79, 6.21], [6.34, 9.49, 7.42], [4.25, 6.09, 8.69], [7.32, 8.74, 10.64], [4.34, 9.47, 11.03], [6.34, 5.91, 12.37], [4.22, 9.46, 13.74], [6.35, 7.68, 15.01], [4.21, 5.98, 16.15], [6.35, 9.47, 17.37], [4.22, 7.75, 18.6], [6.35, 6.02, 19.84], [4.23, 9.5, 21.04], [6.35, 7.78, 22.29], [-2.09, 5.8, 12.31]]}, "notes_on_the_results": {"doubts": ["For Ag in place of Al, with one Al vacancy, at the boundary: its route along [11-1] passes a form with an atom on another element's site, and such routes weren't sought systematically."]}, "run_times": ["search for forms and paths on the learned potential PET-MAD (159 atoms): 3,232 s on 16 vCPUs (AMD EPYC).", "force constants on the learned potential PET-MAD, from which DFT's optimiser starts, 8 runs (159 atoms): 39 to 222 s each on 8 vCPUs (AMD EPYC, Intel Xeon).", "r²SCAN relaxations of forms, paths and saddles in the DFT code, 9 runs (159 atoms): 16 to 133 s each on one H100.", "search for forms and paths on the learned potential PET-MAD, 9 runs (127 to 159 atoms): 3 to 231 s each on 8 vCPUs (AMD EPYC, Intel Xeon).", "r²SCAN single point, with a search for lower electronic states, in the DFT code, 17 runs (127 to 432 atoms): 37 to 103 s each on one H100.", "PBEsol stresses of the perfect crystal, for its lattice, in the DFT code (2 atoms): 8 s on 16 vCPUs (AMD EPYC).", "PBEsol single point, with a search for lower electronic states, in the DFT code, 5 runs (127 to 159 atoms): 17 to 19 s each on one H100.", "RPBE stresses of the perfect crystal, for its lattice, in the DFT code (2 atoms): 8 s on 16 vCPUs (AMD EPYC).", "RPBE single point, with a search for lower electronic states, in the DFT code, 5 runs (127 to 159 atoms): 18 to 19 s each on one H100.", "r²SCAN single point, with a search for lower electronic states, in the DFT code, 2 runs (128 to 160 atoms): 322 to 694 s each on 16 vCPUs (AMD EPYC).", "PBEsol single point, with a search for lower electronic states, in the DFT code, 2 runs (128 to 160 atoms): 93 to 241 s each on 16 vCPUs (AMD EPYC).", "RPBE single point, with a search for lower electronic states, in the DFT code, 2 runs (128 to 160 atoms): 83 to 266 s each on 16 vCPUs (AMD EPYC).", "r²SCAN relaxations of forms, paths and saddles in the DFT code, 5 runs (127 atoms): 276 to 640 s each on 8 vCPUs (AMD EPYC 9755).", "r²SCAN relaxation (127 atoms): 148 s on 8 vCPUs (AMD EPYC 9755).", "r²SCAN relaxation (431 atoms): 23 s on one H100."]}